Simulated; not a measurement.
{"material": "amorphous Ge₁₇Sb₅Te₆₁.₆Se₁₆.₄", "family": "chalcogenide glasses", "design": {"Ge": 17, "As": 0, "Sb": 5, "Si": 0, "Ga": 0, "chalcogens": {"Te": 79, "Se": 21}}, "nominal_atomic_percent": {"Ge": 17, "Sb": 5, "Te": 61.62, "Se": 16.38}, "method": "One small cell of this glass, which a learned potential quenched from the melt. r²SCAN-D3 in the DFT code relaxed the atoms without spin, in a cell whose volume the potential had set, and HSE06 was run on the result. A gap lies between a cell's highest filled and lowest empty levels at Γ. The gap without tail states leaves about four orbitals per hundred atoms out of each band. The formation energy is from the elements' crystals, with no correction. The quench is many orders of magnitude faster than any real melt's, and the glass has no hydrogen or pores, so a deposited film may be denser or lighter. This composition may crystallise or unmix when it is really melted. In tests r²SCAN-D3 lowered the potential's resting cells by 20 to 75 meV/atom, so the potential's structures are approximate.", "check_against_measurements": "None of these values has been checked against measurements.", "atoms_in_the_cell": {"Ge": 14, "Sb": 4, "Se": 13, "Te": 50}, "shows_crystalline_order": false, "formation_energy_ev_per_atom": 0.017, "r2scan_gap_ev": 0.349, "r2scan_gap_without_tail_states_ev": 1.022, "hse06_gap_ev": 0.446, "hse06_gap_without_tail_states_ev": 1.383, "relaxation": {"converged": true, "steps": 15, "energy_change_ev": -2.558, "largest_force_left_ev_per_angstrom": 0.038}, "structure_from_the_learned_potential": {"cubic_cell_side_angstrom": 14.13, "positions_angstrom": {"Ge": [[9.448, 8.471, 8.573], [8.038, 12.163, 7.867], [13.14, 6.288, 1.208], [10.061, 1.548, 13.653], [7.442, 0.666, 1.2], [13.741, 2.805, 0.317], [7.1, 12.804, 4.929], [2.205, 8.716, 1.498], [5.058, 8.678, 13.274], [10.055, 6.644, 3.144], [5.539, 2.155, 13.25], [4.539, 7.037, 10.73], [0.484, 12.248, 1.946], [3.988, 4.636, 11.05]], "Sb": [[1.32, 0.016, 6.617], [10.102, 4.177, 8.053], [3.594, 11.097, 7.82], [12.413, 3.208, 3.966]], "Se": [[5.519, 12.138, 11.522], [12.364, 7.246, 3.277], [3.856, 3.879, 13.335], [3.245, 8.785, 11.729], [5.165, 0.303, 0.606], [9.015, 13.55, 14.041], [6.524, 7.245, 12.06], [6.084, 13.294, 7.075], [0.515, 4.504, 1.791], [9.095, 11.751, 5.774], [9.75, 3.782, 10.627], [11.776, 1.769, 1.274], [4.273, 7.571, 1.111]], "Te": [[11.656, 0.961, 5.513], [2.738, 11.231, 1.013], [9.785, 4.255, 4.17], [6.3, 4.895, 2.723], [13.641, 3.929, 12.085], [11.334, 10.405, 0.329], [13.328, 12.66, 10.26], [2.054, 7.085, 8.153], [4.796, 7.5, 8.153], [4.2, 2.097, 5.288], [9.232, 7.095, 0.71], [13.385, 11.135, 3.999], [12.493, 6.965, 6.605], [8.445, 8.121, 4.61], [5.91, 1.231, 10.852], [7.93, 0.858, 3.745], [6.347, 3.859, 10.2], [7.907, 3.141, 0.112], [0.028, 4.069, 6.19], [3.056, 12.535, 11.867], [0.327, 8.031, 13.953], [6.115, 3.72, 6.459], [8.219, 2.076, 7.345], [1.661, 8.506, 4.067], [1.189, 1.878, 10.889], [6.393, 10.866, 13.682], [9.506, 13.778, 9.265], [7.489, 10.059, 9.275], [1.282, 0.487, 2.789], [7.555, 9.582, 2.326], [2.748, 12.084, 5.316], [8.161, 6.31, 7.853], [10.759, 11.726, 10.681], [2.35, 3.722, 9.2], [1.475, 1.016, 0.074], [13.328, 12.383, 7.482], [13.099, 12.443, 13.924], [5.316, 6.701, 4.645], [5.605, 11.093, 3.652], [11.222, 5.458, 13.758], [10.927, 7.951, 10.661], [2.626, 5.954, 4.477], [1.117, 9.728, 8.226], [11.11, 9.397, 6.754], [10.818, 11.131, 2.943], [2.756, 13.543, 9.071], [12.782, 2.184, 7.762], [12.677, 6.297, 9.326], [11.251, 1.815, 11.258], [4.15, 3.156, 2.707]]}}, "structure_relaxed_by_dft": {"cubic_cell_side_angstrom": 14.13, "positions_angstrom": {"Ge": [[9.669, 8.33, 8.466], [8.191, 12.043, 7.892], [13.116, 6.44, 1.129], [10.048, 2.076, 13.675], [7.398, 0.778, 1.394], [13.994, 3.051, 0.158], [7.073, 12.661, 5.012], [2.225, 8.75, 1.504], [5.041, 8.838, 13.321], [9.83, 6.504, 2.948], [5.483, 2.245, 13.439], [4.397, 7.017, 10.919], [0.431, 12.375, 1.773], [4.108, 4.541, 10.993]], "Sb": [[1.375, 13.951, 6.234], [10.335, 3.932, 7.969], [3.401, 11.084, 8.304], [12.333, 3.313, 3.606]], "Se": [[5.5, 12.209, 11.516], [12.085, 7.303, 3.119], [3.736, 3.87, 13.247], [3.217, 8.959, 11.781], [5.145, 0.322, 0.672], [9.149, 13.948, 0.128], [6.416, 7.266, 12.198], [6.107, 12.985, 7.183], [0.579, 4.702, 1.779], [9.132, 11.661, 5.723], [10.169, 3.602, 10.609], [12.071, 1.889, 1.144], [4.374, 7.753, 1.22]], "Te": [[11.66, 0.847, 4.786], [2.741, 11.283, 1.333], [9.639, 4.111, 3.912], [6.165, 4.985, 3.345], [14.084, 4.573, 12.131], [11.45, 10.402, 0.377], [13.536, 12.632, 9.979], [2.008, 6.993, 8.435], [4.748, 7.291, 8.328], [4.117, 1.829, 5.466], [9.125, 7.05, 0.526], [13.491, 11.161, 3.817], [12.435, 6.871, 6.331], [8.287, 8.042, 4.41], [6.326, 1.38, 11.166], [7.686, 0.854, 3.972], [6.632, 4.013, 10.418], [7.419, 3.373, 0.735], [14.006, 4.029, 6.228], [3.002, 12.521, 11.864], [0.481, 8.026, 13.818], [5.568, 3.065, 7.464], [8.221, 1.984, 7.38], [1.224, 8.278, 3.902], [0.226, 2.351, 10.494], [6.331, 11.068, 13.687], [9.443, 13.778, 9.386], [7.687, 9.836, 9.223], [1.328, 0.594, 2.477], [7.747, 9.859, 2.323], [2.909, 11.646, 5.525], [8.455, 6.109, 7.826], [10.982, 11.636, 10.426], [2.601, 3.566, 9.077], [1.496, 1.039, 13.836], [13.33, 12.358, 7.181], [13.042, 12.543, 13.748], [4.956, 7.064, 4.878], [5.584, 10.983, 3.697], [11.237, 5.552, 13.632], [11.294, 7.921, 10.471], [2.482, 5.935, 4.748], [1.022, 9.625, 8.752], [11.326, 9.369, 6.779], [10.873, 11.319, 2.859], [2.547, 13.737, 8.953], [12.876, 1.65, 7.167], [12.684, 6.02, 9.037], [11.499, 1.502, 11.26], [4.014, 3.356, 3.096]]}}, "run_times": ["a learned potential's quench at 0.5 K/ps in LAMMPS, 4 melts to a run, 4 runs (399 to 401 atoms): 5,211 to 5,506 s each on 4 vCPUs (AMD EPYC, Intel Xeon).", "a learned potential's quench of 6 small cells in LAMMPS (81 atoms): 187 s on 4 vCPUs (Intel Xeon).", "r²SCAN-D3 relaxation, 6 runs (78 to 81 atoms): 214 to 594 s each on 16 vCPUs (AMD EPYC, Intel Xeon).", "r²SCAN-D3 single point, 6 runs (78 to 81 atoms): 15 to 26 s each on 16 vCPUs (AMD EPYC, Intel Xeon).", "HSE06 single point, 6 runs (78 to 81 atoms): 36 to 61 s each on 16 vCPUs (AMD EPYC)."]}